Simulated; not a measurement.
{"material": "P6₃/mmc WS₂(0001) on R-3m Ba₂PCl(0001)", "family": "junctions of semiconductors and insulators", "design": {"substrate": "Ba2PCl", "film": "WS2", "fit": 1}, "method": "One abrupt interface between two stoichiometric slabs in vacuum, at 0 K, with the film strained to the substrate. Indices are on the axes of each space group's standard setting. Each crystal was relaxed beforehand in r²SCAN+rVV10 in VASP. The learned potential PET-MAD ranked its faces and endings, and with D3 chose the arrangement, and but for magnetic metals and some other magnets set the film's thinning and inner displacements and each slab's far face, which DFT holds as they are. r²SCAN+rVV10 in our DFT code (PAW, 480 eV, dipole correction) relaxed up to 6 Å on each side of the interface, and the same atoms of each slab alone, for up to three pairs of endings. The values are those of the pair with the highest work of separation less the cost of its two cuts, which is the potential's less what the bare slabs gain in DFT. Band edges are those of the unstrained bulk crystals in HSE06, plus any spin–orbit shift from r²SCAN in VASP, lined up by the atoms' potentials in each slab's middle, and followed to the interface along any field there.", "check_against_measurements": {"summary": "The valence offsets were compared with published measurements on 103 pairs, whatever face was measured, and the conduction offsets on 40, many of them derived from measured gaps. They were 0.91 and 0.93 eV off (root mean square). Half of the valence offsets were within 0.38 eV, but 19 missed by over 1 eV, and the worst by 3.9 eV. Sorted afterwards, those with a face that is said to be made neutral by a partly filled plane, or with a warning of a field, did no better than predicting no change, and those with a gap of over 6 eV were about 1.2 eV off. The work and the dipole are unchecked. About a fifth of the library was added after this comparison: most of its magnets, ordered alloys and semimetals, every crystal of over 24 atoms, and those with Pr, Nd or a noble gas.", "properties": {"valence offset": {"bar": "missed, with a mean error in a change of 0.92 eV, against a bar of 0.35 and 1.76 for predicting no change", "least_change_taken_as_resolved": "0.95 eV"}, "conduction offset": {"bar": "missed, with a mean error in a change of 0.70 eV, against a bar of 0.35 and 1.42 for predicting no change", "least_change_taken_as_resolved": "0.95 eV"}}}, "known_limit": "Our DFT code often warns that a k-mesh, which is shifted off Γ, lacks the crystal's symmetry. For 107 bulk crystals with that warning, the HSE06 gaps were within 0.1 eV of VASP's. Its effect on the slabs is untested.", "warnings": ["Nothing tests how far the two crystals would react in time, or whether this interface could be grown. Other faces, endings or oxygen contents can give very different values."], "caution": "Some of these results are doubtful; see the notes after them.", "substrate": {"formula": "Ba2PCl", "space_group": "R-3m", "lattice_lengths_A": [4.645, 4.645, 22.327], "face": "(0001)", "cells_in_the_ending": 2, "outer_planes_before_relaxing": "Cl, Ba₂ at 2.0 Å", "on_the_relaxed_bare_face": "each element's outermost atom lies at a depth of 0.0 Å for Cl, 1.7 Å for Ba and 3.4 Å for P", "hse06_gap_eV": 1.82, "r2scan_rvv10_gap_without_spin_orbit_coupling_eV": 1.33, "spin_orbit_coupling_included": true, "bare_ionisation_energy_eV": 4.37, "bare_electron_affinity_eV": 2.55}, "film": {"formula": "WS2", "space_group": "P6_3/mmc", "lattice_lengths_A": [3.167, 3.167, 12.419], "face": "(0001)", "cells_in_the_ending": 1, "outer_planes_before_relaxing": "S, W at 1.6 Å", "on_the_relaxed_bare_face": "each element's outermost atom lies at a depth of 0.0 Å for S and 1.6 Å for W", "note": "The lattice lengths are the unstrained crystal's, and the bare levels the strained film's.", "hse06_gap_eV": 1.5, "r2scan_rvv10_gap_without_spin_orbit_coupling_eV": 1.11, "spin_orbit_coupling_included": true, "bare_ionisation_energy_eV": 5.33, "bare_electron_affinity_eV": 3.82}, "fit": "9 cells of WS₂(0001) on 4 of Ba₂PCl(0001), with [1-210] along [11-20], in 74.7 Å² and 156 atoms; the film is strained by −2.2% and −2.2% in the plane and +1.7% along its normal", "values": {"valence_offset_eV": -0.66, "conduction_offset_eV": -0.97, "work_of_separation_J_per_m2": 0.18, "shortest_distance_across_A": 3.09, "interface_dipole_eV": 0.31, "alignment": "staggered (type II), with the lower conduction edge in WS₂ and the higher valence edge in Ba₂PCl"}, "standard_errors": {}, "definitions": {"valence_offset_eV": "The film's valence edge less the substrate's.", "conduction_offset_eV": "The film's conduction edge less the substrate's.", "work_of_separation_J_per_m2": "The energy to part the interface into two relaxed slabs, with the film still strained.", "shortest_distance_across_A": "The shortest distance between an atom of the substrate and one of the film.", "interface_dipole_eV": "How far joining raises the film's levels against the substrate's, from where a common vacuum level puts them."}, "search": ["the learned potential PET-MAD, with D3's dispersion, relaxed 32 placings, and has a work of separation of 0.32 J/m² for this one", "Ba₂PCl(0001) is made neutral by a partly filled outer plane, and ends, before relaxing and in 2 cells of its face, in Cl, Ba₂ at 2.0 Å", "WS₂ ends, before relaxing and in one cell of its face, in S, W at 1.6 Å"], "other_endings": [], "bonding": "shortest distance across 3.09 Å (S–Cl, the film's atom first); contacts within 1.17 times their covalent radii and 0.7 Å of both atoms' shortest: none", "structure": {"cell_A": [[-4.645, 8.045, 0.0], [-4.645, -8.045, 0.0], [0.0, 0.0, 60.48]], "symbols": "Cl Ba Ba P P Ba Ba Cl Cl Ba Ba P P Ba Ba Cl Cl Ba Ba P P Ba Ba Cl Cl Ba Ba P P Ba Ba Cl Cl Ba Ba P P Ba Ba Cl Cl Ba Ba P P Ba Ba Cl S W S S W S S W S S W S S W S S W S S W S S W S S W S S W S S W S S W S S W S S W S S W S S W S S W S S W S S W S S W S S W S S W S S W S S W S S W S S W S S W S S W S S W S S W S S W S S W S S W S S W S S W S S W S", "substrate_atoms": 48, "positions_from_the_learned_potential_A": [[-4.58, -2.72, 7.17], [-4.53, -0.07, 8.89], [-0.1, 0.06, 9.04], [-6.98, -1.34, 10.6], [-2.32, -1.35, 10.72], [-6.92, 1.31, 12.32], [-4.69, -2.66, 12.35], [-2.32, -4.02, 14.42], [-4.64, 0.0, 14.42], [-2.32, -1.34, 16.45], [-4.64, 2.68, 16.45], [-4.64, -2.68, 18.14], [-6.97, 1.34, 18.14], [-4.64, 0.0, 19.82], [-9.29, 0.0, 19.82], [-6.97, -1.34, 21.86], [-2.32, -1.34, 21.86], [-6.98, 1.35, 24.06], [-2.33, 1.36, 23.99], [-2.38, -3.98, 25.68], [-4.62, -0.01, 25.6], [-2.33, -1.32, 27.43], [-7.0, -1.33, 27.41], [-6.9, 1.32, 28.7], [-2.25, 1.3, 7.17], [-6.85, -4.09, 8.89], [-2.43, -3.96, 9.04], [-4.66, 2.68, 10.6], [-4.64, -5.37, 10.72], [-4.6, 5.33, 12.32], [-2.37, 1.36, 12.35], [-4.64, -8.04, 14.42], [-6.97, -4.02, 14.42], [-4.64, -5.36, 16.45], [-6.97, -1.34, 16.45], [-2.32, 1.34, 18.14], [-4.64, 5.36, 18.14], [-6.97, -4.02, 19.82], [-6.97, 4.02, 19.82], [-4.64, 2.68, 21.86], [-4.64, -5.36, 21.86], [-4.64, 5.37, 24.08], [-4.65, -2.67, 23.99], [-0.06, 0.04, 25.68], [-6.91, -4.05, 25.63], [-4.6, -5.38, 27.48], [-4.66, 2.72, 27.39], [-4.69, 5.39, 28.66], [-8.15, 0.43, 53.31], [-0.41, -0.47, 51.72], [-8.15, 0.43, 50.14], [-0.41, -0.46, 47.08], [-8.15, 0.44, 45.49], [-0.41, -0.46, 43.91], [-8.14, 0.44, 40.76], [-0.4, -0.45, 39.17], [-8.14, 0.44, 37.59], [-0.41, -0.47, 34.52], [-8.15, 0.42, 32.94], [-0.4, -0.47, 31.34], [-1.95, 0.43, 53.31], [-3.5, -0.47, 51.72], [-1.96, 0.43, 50.14], [-3.5, -0.46, 47.08], [-1.96, 0.44, 45.49], [-3.5, -0.46, 43.91], [-1.95, 0.44, 40.76], [-3.5, -0.45, 39.17], [-1.95, 0.44, 37.59], [-3.5, -0.47, 34.51], [-1.95, 0.42, 32.93], [-3.5, -0.47, 31.34], [-5.05, 0.43, 53.31], [-6.6, -0.47, 51.72], [-5.05, 0.43, 50.14], [-6.6, -0.46, 47.08], [-5.05, 0.44, 45.49], [-6.6, -0.46, 43.91], [-5.05, 0.44, 40.76], [-6.6, -0.45, 39.17], [-5.05, 0.44, 37.59], [-6.59, -0.46, 34.53], [-5.05, 0.42, 32.93], [-6.6, -0.49, 31.37], [-5.05, -4.93, 53.31], [-1.96, 2.22, 51.72], [-5.05, -4.93, 50.14], [-1.96, 2.22, 47.08], [-5.05, -4.93, 45.49], [-1.96, 2.22, 43.91], [-5.05, -4.92, 40.76], [-1.95, 2.23, 39.17], [-5.05, -4.92, 37.59], [-1.95, 2.2, 34.53], [-5.05, -4.93, 32.95], [-1.95, 2.22, 31.35], [-3.5, 3.11, 53.31], [-5.05, 2.22, 51.72], [-3.5, 3.11, 50.14], [-5.05, 2.22, 47.08], [-3.5, 3.12, 45.49], [-5.05, 2.22, 43.91], [-3.5, 3.12, 40.76], [-5.05, 2.23, 39.17], [-3.5, 3.12, 37.59], [-5.05, 2.21, 34.53], [-3.5, 3.1, 32.96], [-5.04, 2.23, 31.36], [-6.6, 3.11, 53.31], [-3.5, -5.83, 51.72], [-6.6, 3.11, 50.14], [-3.5, -5.82, 47.08], [-6.6, 3.12, 45.49], [-3.5, -5.82, 43.91], [-6.6, 3.12, 40.76], [-3.5, -5.81, 39.17], [-6.6, 3.12, 37.59], [-3.5, -5.83, 34.53], [-6.6, 3.11, 32.94], [-3.52, -5.82, 31.38], [-6.6, -2.25, 53.31], [-3.5, 4.9, 51.72], [-6.6, -2.25, 50.14], [-3.5, 4.91, 47.08], [-6.6, -2.25, 45.49], [-3.5, 4.91, 43.91], [-6.6, -2.24, 40.76], [-3.5, 4.91, 39.17], [-6.6, -2.24, 37.59], [-3.5, 4.89, 34.54], [-6.59, -2.26, 32.97], [-3.47, 4.89, 31.4], [-5.05, 5.79, 53.31], [-1.96, -3.15, 51.72], [-5.05, 5.79, 50.14], [-1.96, -3.14, 47.08], [-5.05, 5.8, 45.49], [-1.96, -3.14, 43.91], [-5.05, 5.81, 40.76], [-1.95, -3.13, 39.17], [-5.05, 5.81, 37.59], [-1.95, -3.15, 34.53], [-5.05, 5.79, 32.94], [-1.95, -3.15, 31.36], [-3.5, -2.25, 53.31], [-5.05, -3.15, 51.72], [-3.5, -2.25, 50.14], [-5.05, -3.14, 47.08], [-3.5, -2.25, 45.49], [-5.05, -3.14, 43.91], [-3.5, -2.24, 40.76], [-5.05, -3.13, 39.17], [-3.5, -2.24, 37.59], [-5.04, -3.15, 34.54], [-3.5, -2.26, 32.94], [-5.05, -3.15, 31.36]], "relaxed_positions_A": [[-4.58, -2.72, 7.17], [-4.53, -0.07, 8.89], [-0.1, 0.06, 9.04], [-6.98, -1.34, 10.6], [-2.32, -1.35, 10.72], [-6.92, 1.31, 12.32], [-4.69, -2.66, 12.35], [-2.32, -4.02, 14.42], [-4.64, 0.0, 14.42], [-2.32, -1.34, 16.45], [-4.64, 2.68, 16.45], [-4.64, -2.68, 18.14], [-6.97, 1.34, 18.14], [-4.64, 0.0, 19.82], [-9.29, 0.0, 19.82], [-6.97, -1.34, 21.86], [-2.32, -1.34, 21.86], [-6.96, 1.34, 23.87], [-2.34, 1.35, 23.86], [-2.35, -4.0, 25.53], [-4.63, -0.0, 25.52], [-2.31, -1.34, 27.19], [-7.02, -1.31, 27.25], [-6.92, 1.33, 28.74], [-2.25, 1.3, 7.17], [-6.85, -4.09, 8.89], [-2.43, -3.96, 9.04], [-4.66, 2.68, 10.6], [-4.64, -5.37, 10.72], [-4.6, 5.33, 12.32], [-2.37, 1.36, 12.35], [-4.64, -8.04, 14.42], [-6.97, -4.02, 14.42], [-4.64, -5.36, 16.45], [-6.97, -1.34, 16.45], [-2.32, 1.34, 18.14], [-4.64, 5.36, 18.14], [-6.97, -4.02, 19.82], [-6.97, 4.02, 19.82], [-4.64, 2.68, 21.86], [-4.64, -5.36, 21.86], [-4.63, 5.36, 23.88], [-4.66, -2.67, 23.86], [-0.03, 0.02, 25.53], [-6.92, -4.04, 25.56], [-4.58, -5.39, 27.22], [-4.68, 2.72, 27.25], [-4.72, 5.4, 28.69], [-8.15, 0.41, 53.48], [-0.4, -0.49, 51.89], [-8.15, 0.41, 50.31], [-0.41, -0.48, 47.25], [-8.15, 0.41, 45.66], [-0.41, -0.48, 44.08], [-8.14, 0.42, 40.93], [-0.4, -0.47, 39.34], [-8.14, 0.42, 37.76], [-0.4, -0.47, 34.62], [-8.14, 0.42, 33.03], [-0.4, -0.47, 31.44], [-1.95, 0.41, 53.48], [-3.5, -0.49, 51.89], [-1.95, 0.41, 50.31], [-3.5, -0.48, 47.25], [-1.95, 0.41, 45.66], [-3.5, -0.48, 44.08], [-1.95, 0.42, 40.93], [-3.5, -0.47, 39.34], [-1.95, 0.42, 37.76], [-3.5, -0.47, 34.61], [-1.95, 0.42, 33.03], [-3.5, -0.47, 31.43], [-5.05, 0.41, 53.48], [-6.6, -0.49, 51.89], [-5.05, 0.41, 50.31], [-6.6, -0.48, 47.25], [-5.05, 0.41, 45.66], [-6.6, -0.48, 44.08], [-5.05, 0.42, 40.93], [-6.59, -0.47, 39.34], [-5.05, 0.42, 37.76], [-6.59, -0.46, 34.63], [-5.05, 0.42, 33.02], [-6.6, -0.49, 31.45], [-5.05, -4.96, 53.48], [-1.95, 2.19, 51.89], [-5.05, -4.96, 50.31], [-1.95, 2.2, 47.25], [-5.05, -4.95, 45.66], [-1.95, 2.2, 44.08], [-5.05, -4.94, 40.93], [-1.95, 2.21, 39.34], [-5.05, -4.94, 37.76], [-1.95, 2.2, 34.63], [-5.05, -4.94, 33.05], [-1.95, 2.22, 31.45], [-3.5, 3.09, 53.48], [-5.05, 2.19, 51.89], [-3.5, 3.09, 50.31], [-5.05, 2.2, 47.25], [-3.5, 3.09, 45.66], [-5.05, 2.2, 44.08], [-3.5, 3.1, 40.93], [-5.05, 2.21, 39.34], [-3.5, 3.1, 37.76], [-5.05, 2.2, 34.62], [-3.5, 3.1, 33.05], [-5.04, 2.22, 31.44], [-6.6, 3.09, 53.48], [-3.5, -5.85, 51.89], [-6.6, 3.09, 50.31], [-3.5, -5.84, 47.25], [-6.6, 3.09, 45.66], [-3.5, -5.84, 44.08], [-6.59, 3.1, 40.93], [-3.5, -5.84, 39.34], [-6.59, 3.1, 37.76], [-3.5, -5.84, 34.63], [-6.6, 3.1, 33.03], [-3.52, -5.82, 31.46], [-6.6, -2.27, 53.48], [-3.5, 4.87, 51.89], [-6.6, -2.28, 50.31], [-3.5, 4.88, 47.25], [-6.6, -2.27, 45.66], [-3.5, 4.88, 44.08], [-6.59, -2.26, 40.93], [-3.5, 4.89, 39.34], [-6.59, -2.26, 37.76], [-3.5, 4.89, 34.64], [-6.59, -2.26, 33.06], [-3.48, 4.88, 31.48], [-5.05, 5.77, 53.48], [-1.95, -3.17, 51.89], [-5.05, 5.77, 50.31], [-1.95, -3.16, 47.25], [-5.05, 5.78, 45.66], [-1.95, -3.16, 44.08], [-5.05, 5.78, 40.93], [-1.95, -3.16, 39.34], [-5.05, 5.78, 37.76], [-1.95, -3.15, 34.62], [-5.04, 5.78, 33.03], [-1.95, -3.16, 31.44], [-3.5, -2.27, 53.48], [-5.05, -3.17, 51.89], [-3.5, -2.28, 50.31], [-5.05, -3.16, 47.25], [-3.5, -2.27, 45.66], [-5.05, -3.16, 44.08], [-3.5, -2.26, 40.93], [-5.05, -3.16, 39.34], [-3.5, -2.26, 37.76], [-5.04, -3.15, 34.64], [-3.5, -2.26, 33.03], [-5.05, -3.15, 31.45]], "largest_force_eV_per_A": 0.033}, "notes_on_the_results": {"warnings": ["Ba₂PCl's bare levels, and so the dipole, are those of its partly filled plane, and may be far from a real surface's. So may the line-up, where the crystals hardly bond."]}, "run_times": ["structure search with the learned potential PET-MAD and D3 (156 atoms): 173 s on 16 vCPUs (AMD EPYC).", "r²SCAN+rVV10 potentials and edges of a bulk crystal in our DFT code, 2 runs (4 to 6 atoms): 6 to 7 s each on 16 vCPUs (AMD EPYC).", "HSE06 band edges of a bulk crystal in our DFT code, 2 runs (4 to 6 atoms): 10 to 13 s each on 16 vCPUs (AMD EPYC, Intel Xeon).", "r²SCAN+rVV10 relaxation of a slab in our DFT code, 3 runs (48 to 156 atoms): 45 to 420 s each on 16 vCPUs (AMD EPYC, Intel Xeon).", "r²SCAN+rVV10 single point of a slab in our DFT code (156 atoms): 375 s on 60 vCPUs (Intel Xeon).", "r²SCAN+rVV10 single point of a slab in our DFT code, 2 runs (48 to 108 atoms): 53 to 99 s each on 16 vCPUs (AMD EPYC, Intel Xeon)."]}